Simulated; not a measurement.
{"material": "Pm-3m ScRh₃(100) on P4₂/nmc HfO₂(001)", "family": "metals on semiconductors and insulators", "design": {"substrate": "HfO2 P4_2/nmc", "film": "ScRh3", "fit": 1}, "method": "One abrupt interface between two stoichiometric slabs in vacuum, at 0 K, with the film strained to the substrate. Indices are on the axes of each space group's standard setting. Each crystal was relaxed beforehand in r²SCAN+rVV10 in VASP. The learned potential PET-MAD ranked its faces and endings, and with D3 chose the arrangement, and but for magnetic metals and some other magnets set the film's thinning and inner displacements and each slab's far face, which DFT holds as they are. r²SCAN+rVV10 in our DFT code (PAW, 480 eV, dipole correction) relaxed up to 6 Å on each side of the interface, and the same atoms of each slab alone, for up to three pairs of endings. The values are those of the pair with the highest work of separation less the cost of its two cuts, which is the potential's less what the bare slabs gain in DFT. Band edges are those of the unstrained bulk crystals in HSE06, plus any spin–orbit shift from r²SCAN in VASP, lined up by the atoms' potentials in each slab's middle, and followed to the interface along any field there.", "check_against_measurements": {"summary": "The barriers were compared with published measurements on 249 pairs, whatever face was measured and with a pair's two barriers related by its measured gap, and were 0.45 eV off for electrons and 0.53 for holes (root mean square), with the largest misses on wide gaps. Their differences between two substrates under one metal beat predicting none, though for electrons only narrowly without the gaps of over 5 eV, but those between two metals on one substrate didn't: they were 0.44 eV off against 0.38, though 70% of those measured at 0.2 eV or more had the right sign. The works were compared with those of 62 pairs, mostly from liquid drops on ceramics or glass and then raised by 28% (the median by which the solid metals' calculated surface energies exceed their liquids' measured surface tensions), and were 0.76 J/m² too high on average, most of all on nitrides, SiC and diamond, and their differences were worse than predicting none (1.04 against 0.54 J/m²). The dipole is unchecked. Where two metals' barriers were calculated to differ by 0.65 eV or more, the measured difference was typically a third of that, so a ranking of metals is the calculation's, and may not hold in real contacts. The 25 electron barriers that were calculated at 0.6 eV or less, with 1.5 eV or more for holes, were 0.5 eV too low on average. About a fifth of the library was added after this comparison: most of its magnets, ordered alloys and semimetals, every crystal of over 24 atoms, and those with Pr, Nd or a noble gas. Eleven electron barriers with those metals, seven of them Cr's, were then 0.77 eV off, or 0.43 without Cr on BN, which was 2.2 eV too low. Three more were stopped unfinished.", "properties": {"electron barrier": {"bar": "missed, with an error in a change of substrate of 0.63 eV, against a bar of 0.40 and 1.31 for predicting no change", "least_change_taken_as_resolved": "0.65 eV"}, "hole barrier": {"bar": "missed, with an error in a change of substrate of 0.80 eV, against a bar of 0.40 and 1.71 for predicting no change", "least_change_taken_as_resolved": "0.8 eV"}}, "failed": {"a barrier's change between two metals on one substrate": "an error of 0.44 eV, against a bar of 0.40 and 0.38 for predicting no change", "work of separation": "an error in a change of 1.04 J/m², against a bar of 0.45 and 0.54 for predicting no change"}}, "known_limit": "Against measurements of liquid metals on crystals with a gap, this method's works of separation did worse than predicting no change. They are those of ideal, clean faces, and can be many times the measured ones, above all on diamond, SiC and nitrides.", "warnings": ["Nothing tests how far the two crystals would react in time, or whether this interface could be grown. Other faces, endings or oxygen contents can give very different values."], "caution": "Some of these results are doubtful; see the notes after them.", "substrate": {"formula": "HfO2", "space_group": "P4_2/nmc", "lattice_lengths_A": [3.564, 3.564, 5.152], "face": "(001)", "cells_in_the_ending": 1, "outer_planes_before_relaxing": "O, Hf at 1.0 Å, O at 2.1 Å, O at 2.6 Å", "on_the_relaxed_bare_face": "each element's outermost atom lies at a depth of 0.0 Å for O and 0.9 Å for Hf", "hse06_gap_eV": 6.3, "r2scan_rvv10_gap_without_spin_orbit_coupling_eV": 5.16, "spin_orbit_coupling_included": true, "bare_ionisation_energy_eV": 9.08, "bare_electron_affinity_eV": 2.77}, "film": {"formula": "ScRh3", "space_group": "Pm-3m", "lattice_lengths_A": [3.891, 3.891, 3.891], "face": "(100)", "cells_in_the_ending": 1, "outer_planes_before_relaxing": "ScRh, Rh₂ at 1.9 Å", "on_the_relaxed_bare_face": "each element's outermost atom lies at a depth of 0.0 Å for Sc and 0.2 Å for Rh", "note": "The lattice lengths are the unstrained crystal's, and the bare levels the strained film's.", "bare_work_function_eV": 4.38}, "fit": "4 cells of ScRh₃(100) on 5 of HfO₂(001), with [001] along [120], in 63.5 Å² and 153 atoms; the film is strained by +2.4% and +2.4% in the plane and −2.7% along its normal", "values": {"electron_barrier_eV": 1.27, "hole_barrier_eV": 5.04, "work_of_separation_J_per_m2": 2.28, "shortest_distance_across_A": 2.02, "interface_dipole_eV": 0.34}, "standard_errors": {}, "definitions": {"electron_barrier_eV": "The substrate's conduction edge less the Fermi level.", "hole_barrier_eV": "The Fermi level less the substrate's valence edge.", "work_of_separation_J_per_m2": "The energy to part the interface into two relaxed slabs, with the film still strained.", "shortest_distance_across_A": "The shortest distance between an atom of the substrate and one of the film.", "interface_dipole_eV": "How far joining raises the film's levels against the substrate's, from where a common vacuum level puts them."}, "search": ["the learned potential PET-MAD, with D3's dispersion, relaxed 32 placings of 2 pairs of endings, and has a work of separation of 2.23 J/m² for this one", "HfO₂ ends, before relaxing and in one cell of its face, in O, Hf at 1.0 Å, O at 2.1 Å, O at 2.6 Å", "ScRh₃ ends, before relaxing and in one cell of its face, in ScRh, Rh₂ at 1.9 Å"], "other_endings": ["in the same DFT with ScRh₃ ending in Rh₂, ScRh at 1.9 Å, which ranks 0.66 J/m² behind: electron barrier 2.18 eV, hole barrier 4.12 eV, dipole −0.04 eV and work of separation 1.64 J/m², with a bare work function of 4.92 eV for ScRh₃ and Rh–O nearest across (its joined cell's furthest atom, of O, moved 0.47 Å)"], "bonding": "shortest distance across 2.02 Å (Sc–O, the film's atom first); contacts within 1.17 times their covalent radii and 0.7 Å of both atoms' shortest: Sc–O 9.4 per nm² at 2.02–2.24 Å, Rh–O 6.3 per nm² at 2.20–2.25 Å, Rh–Hf 6.3 per nm² at 2.67–2.87 Å", "structure": {"cell_A": [[3.564, 7.128, 0.0], [-7.128, 3.564, 0.0], [0.0, 0.0, 43.2]], "symbols": "O Hf O O Hf O O Hf O O Hf O O Hf O O Hf O O Hf O O Hf O O Hf O O Hf O O Hf O O Hf O O Hf O O Hf O O Hf O O Hf O O Hf O O Hf O O Hf O O Hf O O Hf O O Hf O O Hf O O Hf O O Hf O O Hf O O Hf O O Hf O O Hf O O Hf O O Hf O O Hf O O Hf O O Hf O O Hf O Rh Rh Sc Rh Rh Rh Sc Rh Rh Rh Sc Rh Rh Rh Sc Rh Rh Rh Sc Rh Rh Rh Sc Rh Rh Rh Sc Rh Rh Rh Sc Rh Rh Rh Sc Rh Rh Rh Sc Rh Rh Rh Sc Rh Rh Rh Sc Rh", "substrate_atoms": 105, "positions_from_the_learned_potential_A": [[-1.81, 3.57, 7.32], [-1.8, 5.35, 8.26], [-3.59, 5.36, 9.19], [-1.8, 3.57, 9.93], [-3.59, 3.56, 10.9], [-3.57, 5.35, 11.9], [-1.78, 3.56, 12.5], [-1.78, 5.35, 13.51], [-3.56, 5.35, 14.55], [-1.78, 3.56, 15.05], [-3.56, 3.56, 16.08], [-3.56, 5.35, 17.12], [-1.78, 3.56, 17.62], [-1.78, 5.35, 18.66], [-3.57, 5.41, 19.74], [-1.85, 3.63, 20.2], [-3.62, 3.56, 21.23], [-3.73, 5.43, 22.36], [-1.77, 3.57, 22.73], [-1.8, 5.36, 23.61], [-3.25, 5.06, 24.94], [-1.81, 7.14, 7.32], [-1.8, 8.92, 8.26], [-3.59, 8.92, 9.19], [-1.8, 7.14, 9.93], [-3.59, 7.13, 10.9], [-3.57, 8.91, 11.9], [-1.78, 7.13, 12.5], [-1.78, 8.91, 13.51], [-3.56, 8.91, 14.55], [-1.78, 7.13, 15.05], [-3.56, 7.13, 16.08], [-3.56, 8.91, 17.12], [-1.78, 7.13, 17.62], [-1.78, 8.91, 18.66], [-3.55, 8.9, 19.76], [-1.71, 7.13, 20.19], [-3.48, 7.16, 21.16], [-3.76, 8.8, 22.37], [-1.77, 7.15, 22.73], [-1.87, 8.83, 23.88], [-3.55, 9.23, 24.94], [-5.37, 3.57, 7.32], [-5.37, 5.35, 8.26], [-0.02, 1.79, 9.19], [-5.37, 3.57, 9.93], [3.54, 7.13, 10.9], [-0.0, 1.78, 11.9], [-5.34, 3.56, 12.5], [-5.35, 5.35, 13.51], [0.0, 1.78, 14.55], [-5.35, 3.56, 15.05], [0.0, 0.0, 16.08], [0.0, 1.78, 17.12], [-5.35, 3.56, 17.62], [-5.35, 5.35, 18.66], [-0.02, 1.88, 19.74], [-5.4, 3.62, 20.27], [-3.56, 10.68, 21.38], [0.22, 1.89, 22.35], [-5.4, 3.46, 22.9], [-5.26, 5.18, 24.07], [-0.07, 1.51, 24.92], [1.76, 3.57, 7.32], [1.76, 5.35, 8.26], [-0.02, 5.36, 9.19], [1.76, 3.57, 9.93], [-0.02, 3.56, 10.9], [-0.0, 5.35, 11.9], [-5.34, 7.13, 12.5], [1.78, 5.35, 13.51], [-0.0, 5.35, 14.55], [1.78, 3.56, 15.05], [0.0, 3.56, 16.08], [-0.0, 5.35, 17.12], [1.78, 3.56, 17.62], [1.78, 5.35, 18.66], [0.01, 5.34, 19.75], [1.79, 3.6, 20.39], [-0.08, 3.54, 21.16], [0.17, 5.29, 22.37], [1.77, 3.57, 24.41], [1.65, 5.53, 24.1], [-0.36, 5.64, 24.95], [1.76, 7.14, 7.32], [-1.8, 1.79, 8.26], [-0.02, 8.92, 9.19], [1.76, 7.14, 9.93], [-0.02, 7.13, 10.9], [-0.0, 8.91, 11.9], [1.78, 7.13, 12.5], [-1.78, 1.78, 13.51], [-3.56, 1.78, 14.55], [1.78, 7.13, 15.05], [0.0, 7.13, 16.08], [-3.56, 1.78, 17.12], [1.78, 7.13, 17.62], [-1.78, 1.78, 18.66], [-3.57, 1.83, 19.71], [1.83, 7.15, 20.27], [0.06, 7.13, 21.24], [-3.5, 1.78, 22.2], [1.88, 7.22, 22.91], [-1.77, 1.86, 23.85], [-0.03, 8.89, 24.68], [-2.69, 3.58, 35.88], [1.76, 8.03, 35.88], [-3.58, 1.8, 34.1], [-0.91, 2.68, 34.13], [-2.69, 3.58, 32.22], [-1.8, 0.9, 32.22], [-3.58, 1.8, 30.33], [-0.89, 2.68, 30.33], [-2.63, 3.56, 28.46], [1.79, 7.99, 28.43], [-3.58, 1.8, 26.7], [-0.95, 2.65, 26.59], [-0.91, 7.14, 35.88], [-0.02, 4.46, 35.88], [-1.8, 5.36, 34.1], [0.87, 6.25, 34.13], [-0.91, 7.14, 32.22], [-0.02, 4.47, 32.22], [-1.8, 5.36, 30.35], [0.88, 6.25, 30.31], [-0.97, 7.16, 28.46], [-0.03, 4.43, 28.45], [-1.81, 5.36, 26.63], [0.92, 6.25, 26.6], [0.88, 1.79, 35.88], [-1.8, 9.81, 35.88], [-0.02, 0.02, 34.1], [-4.47, 4.47, 34.13], [0.87, 1.79, 32.22], [-5.37, 2.68, 32.22], [-0.02, 0.01, 30.35], [-4.47, 4.47, 30.31], [-6.23, 5.33, 28.44], [-5.38, 2.73, 28.43], [-0.02, 0.02, 26.46], [-4.52, 4.46, 26.59], [2.66, 5.36, 35.88], [-3.58, 6.24, 35.88], [1.76, 3.58, 34.1], [-2.69, 8.03, 34.13], [2.65, 5.36, 32.22], [-3.58, 6.25, 32.22], [1.76, 3.58, 30.34], [-2.7, 8.04, 30.33], [2.63, 5.39, 28.44], [-3.57, 6.27, 28.45], [1.77, 3.57, 26.64], [-2.66, 8.06, 26.59]], "relaxed_positions_A": [[-1.81, 3.57, 7.32], [-1.8, 5.35, 8.26], [-3.59, 5.36, 9.19], [-1.8, 3.57, 9.93], [-3.59, 3.56, 10.9], [-3.57, 5.35, 11.9], [-1.78, 3.56, 12.5], [-1.78, 5.35, 13.51], [-3.56, 5.35, 14.55], [-1.78, 3.56, 15.05], [-3.56, 3.56, 16.08], [-3.56, 5.35, 17.12], [-1.78, 3.56, 17.62], [-1.78, 5.35, 18.66], [-3.58, 5.38, 19.69], [-1.88, 3.61, 20.18], [-3.65, 3.58, 21.27], [-3.71, 5.43, 22.34], [-1.8, 3.57, 22.72], [-1.78, 5.36, 23.6], [-3.21, 5.08, 24.94], [-1.81, 7.14, 7.32], [-1.8, 8.92, 8.26], [-3.59, 8.92, 9.19], [-1.8, 7.14, 9.93], [-3.59, 7.13, 10.9], [-3.57, 8.91, 11.9], [-1.78, 7.13, 12.5], [-1.78, 8.91, 13.51], [-3.56, 8.91, 14.55], [-1.78, 7.13, 15.05], [-3.56, 7.13, 16.08], [-3.56, 8.91, 17.12], [-1.78, 7.13, 17.62], [-1.78, 8.91, 18.66], [-3.54, 8.79, 19.68], [-1.7, 7.06, 20.19], [-3.46, 7.16, 21.17], [-3.7, 8.82, 22.32], [-1.75, 7.15, 22.72], [-1.86, 8.83, 23.9], [-3.57, 9.27, 24.88], [-5.37, 3.57, 7.32], [-5.37, 5.35, 8.26], [-0.02, 1.79, 9.19], [-5.37, 3.57, 9.93], [3.54, 7.13, 10.9], [-0.0, 1.78, 11.9], [-5.34, 3.56, 12.5], [-5.35, 5.35, 13.51], [0.0, 1.78, 14.55], [-5.35, 3.56, 15.05], [0.0, 0.0, 16.08], [0.0, 1.78, 17.12], [-5.35, 3.56, 17.62], [-5.35, 5.35, 18.66], [-0.02, 1.89, 19.69], [-5.42, 3.57, 20.24], [-3.56, 10.7, 21.46], [0.14, 1.89, 22.32], [-5.38, 3.49, 22.89], [-5.19, 5.17, 24.14], [-0.01, 1.45, 24.88], [1.76, 3.57, 7.32], [1.76, 5.35, 8.26], [-0.02, 5.36, 9.19], [1.76, 3.57, 9.93], [-0.02, 3.56, 10.9], [-0.0, 5.35, 11.9], [-5.34, 7.13, 12.5], [1.78, 5.35, 13.51], [0.0, 5.35, 14.55], [1.78, 3.56, 15.05], [0.0, 3.56, 16.08], [0.0, 5.35, 17.12], [1.78, 3.56, 17.62], [1.78, 5.35, 18.66], [0.02, 5.29, 19.69], [1.78, 3.56, 20.39], [-0.1, 3.54, 21.16], [0.15, 5.27, 22.33], [1.78, 3.57, 24.43], [1.62, 5.54, 24.14], [-0.36, 5.63, 24.94], [1.76, 7.14, 7.32], [-1.8, 1.79, 8.26], [-0.02, 8.92, 9.19], [1.76, 7.14, 9.93], [-0.02, 7.13, 10.9], [-0.0, 8.91, 11.9], [1.78, 7.13, 12.5], [-1.78, 1.78, 13.51], [-3.56, 1.78, 14.55], [1.78, 7.13, 15.05], [0.0, 7.13, 16.08], [-3.56, 1.78, 17.12], [1.78, 7.13, 17.62], [-1.78, 1.78, 18.66], [-3.56, 1.76, 19.65], [1.86, 7.1, 20.24], [0.09, 7.13, 21.26], [-3.55, 1.79, 22.13], [1.83, 7.21, 22.89], [-1.71, 1.88, 23.89], [-0.0, 8.92, 24.62], [-2.67, 3.58, 35.86], [1.78, 8.03, 35.86], [-3.57, 1.8, 34.07], [-0.89, 2.69, 34.1], [-2.68, 3.58, 32.19], [-1.79, 0.9, 32.19], [-3.57, 1.79, 30.29], [-0.89, 2.69, 30.34], [-2.6, 3.56, 28.41], [1.81, 8.0, 28.41], [-3.57, 1.79, 26.64], [-0.94, 2.65, 26.54], [-0.89, 7.14, 35.86], [-0.0, 4.46, 35.86], [-1.78, 5.36, 34.07], [0.89, 6.25, 34.1], [-0.89, 7.14, 32.19], [-0.0, 4.47, 32.19], [-1.78, 5.36, 30.33], [0.9, 6.25, 30.31], [-0.97, 7.16, 28.41], [-0.01, 4.46, 28.42], [-1.79, 5.36, 26.6], [0.93, 6.26, 26.61], [0.89, 1.8, 35.86], [-1.78, 9.81, 35.86], [-0.0, 0.02, 34.07], [-4.46, 4.47, 34.1], [0.89, 1.79, 32.19], [-5.35, 2.68, 32.19], [-0.0, 0.01, 30.34], [-4.47, 4.46, 30.31], [-6.23, 5.33, 28.42], [-5.38, 2.72, 28.41], [-0.0, 0.01, 26.42], [-4.5, 4.45, 26.61], [2.67, 5.36, 35.86], [-3.57, 6.25, 35.86], [1.78, 3.58, 34.07], [-2.67, 8.03, 34.1], [2.67, 5.36, 32.19], [-3.57, 6.25, 32.19], [1.78, 3.58, 30.3], [-2.68, 8.03, 30.34], [2.67, 5.39, 28.42], [-3.56, 6.25, 28.42], [1.78, 3.57, 26.67], [-2.63, 8.07, 26.54]], "largest_force_eV_per_A": 0.052}, "notes_on_the_results": {"warnings": ["The joined cell has rearranged, moving an atom of O in HfO₂ by 1.7 Å, and another search could end elsewhere.", "The crystals have begun to react or mix, and the values include that. These atoms have lost at least half of their shortest bonds to their own crystal, and are bonded to the other: 1 O of HfO₂ (from Hf to Sc)."]}, "run_times": ["structure search with the learned potential PET-MAD and D3 (153 atoms): 649 s on 16 vCPUs (AMD EPYC).", "r²SCAN+rVV10 potentials and edges of a bulk crystal in our DFT code (6 atoms): 4 s on 16 vCPUs (AMD EPYC).", "HSE06 band edges of a bulk crystal in our DFT code (6 atoms): 7 s on 16 vCPUs (AMD EPYC).", "r²SCAN+rVV10 relaxation of a slab in our DFT code, 5 runs (48 to 153 atoms): 36 to 836 s each on 16 vCPUs (AMD EPYC).", "r²SCAN+rVV10 single point of a slab in our DFT code, 5 runs (48 to 153 atoms): 24 to 576 s each on 16 vCPUs (AMD EPYC, Intel Xeon)."]}